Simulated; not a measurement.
{"series": "added HBr, on bare AlN(10-10)", "what_changes": "the coverage", "about": "These values are gathered from the members' own records, and the series may have further members that aren't given here. A pair of members is compared in the methods that have both. The methods disagree on it if two put it in opposite orders, each by more than any stated margin, and it's otherwise too close to tell if one is within that margin. Signs are counted likewise. A percentage is null where the mean size is within the margin. Agreement between methods doesn't show that they're right.", "quantities": [{"quantity": "the mean energy of HBr(g) → HBr(surface, split or whole), in eV", "methods_and_checks": ["r²SCAN+rVV10, on the lowest structures that a search on learned potentials and DFT's relaxations found. A mean or a change counts from the starting surface. RPBE, rev-vdW-DF2 and HSE06 are single points on the r²SCAN+rVV10 structures and lattice, and of those only rev-vdW-DF2 has dispersion. The cell keeps the untreated lattice, so a modified layer can be strained. Energies have no zero-point, thermal or spin–orbit terms, and none is a barrier. These values haven't been checked against measurements."], "members": [{"member": "1.1 per nm², or 1/6 for each (1×1) cell of the unreconstructed face", "note": "The added atoms lie on the surface, and break none of its back bonds. Still whole: 0 of the 1 HBr.", "r²SCAN+rVV10": -3.52, "RPBE": -2.86, "rev-vdW-DF2": -3.24, "HSE06": -3.28}, {"member": "2.2 per nm², or 1/3 for each (1×1) cell of the unreconstructed face", "note": "The added atoms lie on the surface, and break none of its back bonds. Still whole: 0 of the 2 HBr.", "r²SCAN+rVV10": -3.72, "RPBE": -3.03, "rev-vdW-DF2": -3.45, "HSE06": -3.47}, {"member": "3.2 per nm², or 1/2 for each (1×1) cell of the unreconstructed face", "note": "The added atoms lie on the surface, and break none of its back bonds. Still whole: 0 of the 3 HBr.", "r²SCAN+rVV10": -3.58, "RPBE": -2.89, "rev-vdW-DF2": -3.32, "HSE06": -3.32}, {"member": "4.3 per nm², or 2/3 for each (1×1) cell of the unreconstructed face", "note": "The added atoms lie on the surface, and break none of its back bonds. Still whole: 0 of the 4 HBr.", "r²SCAN+rVV10": -3.59, "RPBE": -2.87, "rev-vdW-DF2": -3.33, "HSE06": -3.31}, {"member": "6.5 per nm², or 1 for each (1×1) cell of the unreconstructed face", "note": "The added atoms lie on the surface, and break none of its back bonds. Still whole: 0 of the 6 HBr.", "r²SCAN+rVV10": -3.07, "RPBE": -2.28, "rev-vdW-DF2": -2.82, "HSE06": -2.78}, {"member": "9.7 per nm², or 3/2 for each (1×1) cell of the unreconstructed face", "note": "Back bonds broken in the cell: 3. Added atoms that lie beneath a neighbour, other than H on N, O or a halogen: 1. Atoms other than H, N, O, S and halogens that lie over 1.2 Å from the starting places that they best match: 1 Al (up to 5.6 Å; 1 lifted by over 1.5 Å, and at most 4.9). Still whole: 1 of the 9 HBr.", "r²SCAN+rVV10": -2.3, "RPBE": -1.71, "rev-vdW-DF2": -2.12, "HSE06": -2.06}], "agreement": {"margin": 0.03, "all methods": {"on_each_member's_sign": {"agree": 6, "disagree": 0}, "on_each_pair's_order": {"agree": 12, "disagree": 0, "too_close_to_tell": 3}}, "RPBE against r²SCAN+rVV10": {"on_each_member's_sign": {"agree": 6, "disagree": 0}, "on_each_pair's_order": {"agree": 12, "disagree": 0, "too_close_to_tell": 3}, "mean_difference": 0.69, "mean_absolute_difference_as_percent_of_the_mean_size": 20.9, "mean_absolute_difference_in_changes_between_members_as_percent_of_their_mean_size": 13.5}, "rev-vdW-DF2 against r²SCAN+rVV10": {"on_each_member's_sign": {"agree": 6, "disagree": 0}, "on_each_pair's_order": {"agree": 14, "disagree": 0, "too_close_to_tell": 1}, "mean_difference": 0.25, "mean_absolute_difference_as_percent_of_the_mean_size": 7.6, "mean_absolute_difference_in_changes_between_members_as_percent_of_their_mean_size": 6.4}, "HSE06 against r²SCAN+rVV10": {"on_each_member's_sign": {"agree": 6, "disagree": 0}, "on_each_pair's_order": {"agree": 13, "disagree": 0, "too_close_to_tell": 2}, "mean_difference": 0.26, "mean_absolute_difference_as_percent_of_the_mean_size": 7.9, "mean_absolute_difference_in_changes_between_members_as_percent_of_their_mean_size": 4.4}}}, {"quantity": "the rise of the vacuum level over the slab's inside, in eV", "methods_and_checks": [{"for": ["1.1 per nm², or 1/6 for each (1×1) cell of the unreconstructed face", "2.2 per nm², or 1/3 for each (1×1) cell of the unreconstructed face", "3.2 per nm², or 1/2 for each (1×1) cell of the unreconstructed face", "4.3 per nm², or 2/3 for each (1×1) cell of the unreconstructed face", "6.5 per nm², or 1 for each (1×1) cell of the unreconstructed face"], "about": "r²SCAN+rVV10, on the lowest structures that a search on learned potentials and DFT's relaxations found. A mean or a change counts from the starting surface. RPBE, rev-vdW-DF2 and HSE06 are single points on the r²SCAN+rVV10 structures and lattice, and of those only rev-vdW-DF2 has dispersion. The cell keeps the untreated lattice, so a modified layer can be strained. Energies have no zero-point, thermal or spin–orbit terms, and none is a barrier. These values haven't been checked against measurements."}, {"for": ["9.7 per nm², or 3/2 for each (1×1) cell of the unreconstructed face"], "about": "r²SCAN+rVV10, on the lowest structures that a search on learned potentials and DFT's relaxations found. A mean or a change counts from the starting surface. RPBE, rev-vdW-DF2 and HSE06 are single points on the r²SCAN+rVV10 structures and lattice, and of those only rev-vdW-DF2 has dispersion. The cell keeps the untreated lattice, so a modified layer can be strained. Energies have no zero-point, thermal or spin–orbit terms, and none is a barrier. These values haven't been checked against measurements. A rebuilt layer's shift of levels depends on the structure that its search ended in, which all the methods share. In 76 such layers a second search moved it by a mean 22% (0.24 eV) in r²SCAN+rVV10, and by up to 2 eV, with a change of sign. It moved 78 plain overlayers' shifts by a mean 4%, and seven of those by 0.05 to 0.5 eV."}], "members": [{"member": "1.1 per nm², or 1/6 for each (1×1) cell of the unreconstructed face", "r²SCAN+rVV10": 0.6, "RPBE": 0.59, "rev-vdW-DF2": 0.55, "HSE06": 0.64}, {"member": "2.2 per nm², or 1/3 for each (1×1) cell of the unreconstructed face", "r²SCAN+rVV10": 0.99, "RPBE": 0.98, "rev-vdW-DF2": 0.9, "HSE06": 1.05}, {"member": "3.2 per nm², or 1/2 for each (1×1) cell of the unreconstructed face", "r²SCAN+rVV10": 1.09, "RPBE": 1.08, "rev-vdW-DF2": 0.98, "HSE06": 1.18}, {"member": "4.3 per nm², or 2/3 for each (1×1) cell of the unreconstructed face", "r²SCAN+rVV10": 1.56, "RPBE": 1.53, "rev-vdW-DF2": 1.4, "HSE06": 1.67}, {"member": "6.5 per nm², or 1 for each (1×1) cell of the unreconstructed face", "r²SCAN+rVV10": 2.12, "RPBE": 2.04, "rev-vdW-DF2": 1.9, "HSE06": 2.23}, {"member": "9.7 per nm², or 3/2 for each (1×1) cell of the unreconstructed face", "r²SCAN+rVV10": 2.65, "RPBE": 2.61, "rev-vdW-DF2": 2.43, "HSE06": 2.78}], "agreement": {"margin": 0.03, "all methods": {"on_each_member's_sign": {"agree": 6, "disagree": 0}, "on_each_pair's_order": {"agree": 15, "disagree": 0}}, "RPBE against r²SCAN+rVV10": {"on_each_member's_sign": {"agree": 6, "disagree": 0}, "on_each_pair's_order": {"agree": 15, "disagree": 0}, "mean_difference": -0.03, "mean_absolute_difference_as_percent_of_the_mean_size": 2.0, "mean_absolute_difference_in_changes_between_members_as_percent_of_their_mean_size": 3.3}, "rev-vdW-DF2 against r²SCAN+rVV10": {"on_each_member's_sign": {"agree": 6, "disagree": 0}, "on_each_pair's_order": {"agree": 15, "disagree": 0}, "mean_difference": -0.142, "mean_absolute_difference_as_percent_of_the_mean_size": 9.4, "mean_absolute_difference_in_changes_between_members_as_percent_of_their_mean_size": 9.1}, "HSE06 against r²SCAN+rVV10": {"on_each_member's_sign": {"agree": 6, "disagree": 0}, "on_each_pair's_order": {"agree": 15, "disagree": 0}, "mean_difference": 0.09, "mean_absolute_difference_as_percent_of_the_mean_size": 6.0, "mean_absolute_difference_in_changes_between_members_as_percent_of_their_mean_size": 4.4}}}, {"quantity": "the energy to take off AlBr₃(g), in eV", "methods_and_checks": ["r²SCAN+rVV10. Each value is one local removal from the lowest structure that a search found, with ligands from within 5 Å. What stays behind was only relaxed, so a value is an upper bound, and can jump by several eV between members with the atom that was within reach and how well its hole heals. All the methods share those structures, so their agreement doesn't make such a jump a trend in etching. None has been checked against a measurement. RPBE, rev-vdW-DF2 and HSE06 are single points on the r²SCAN+rVV10 structures and lattice, and of those only rev-vdW-DF2 has dispersion. The cell keeps the untreated lattice, so a modified layer can be strained. Energies have no zero-point, thermal or spin–orbit terms, and none is a barrier."], "members": [{"member": "3.2 per nm², or 1/2 for each (1×1) cell of the unreconstructed face", "note": "Bonds cut: 3 Al–N and 3 Al–Br. It had 1 of its 3 ligands, and took 2 from other atoms.", "r²SCAN+rVV10": 7.73, "RPBE": 5.72, "rev-vdW-DF2": 7.16, "HSE06": 6.88}, {"member": "4.3 per nm², or 2/3 for each (1×1) cell of the unreconstructed face", "note": "Bonds cut: 3 Al–N and 2 Al–Br. It had 1 of its 3 ligands, and took 2 from other atoms.", "r²SCAN+rVV10": 7.49, "RPBE": 5.41, "rev-vdW-DF2": 6.95, "HSE06": 6.58}, {"member": "6.5 per nm², or 1 for each (1×1) cell of the unreconstructed face", "note": "Bonds cut: 2 Al–Br and 3 Al–N. It had 1 of its 3 ligands, and took 2 from other atoms.", "r²SCAN+rVV10": 4.63, "RPBE": 2.12, "rev-vdW-DF2": 4.17, "HSE06": 3.66}], "agreement": {"margin": 0.03, "all methods": {"on_each_member's_sign": {"agree": 3, "disagree": 0}, "on_each_pair's_order": {"agree": 3, "disagree": 0}}, "RPBE against r²SCAN+rVV10": {"on_each_member's_sign": {"agree": 3, "disagree": 0}, "on_each_pair's_order": {"agree": 3, "disagree": 0}, "mean_difference": -2.2, "mean_absolute_difference_as_percent_of_the_mean_size": 33.2, "mean_absolute_difference_in_changes_between_members_as_percent_of_their_mean_size": 16.1}, "rev-vdW-DF2 against r²SCAN+rVV10": {"on_each_member's_sign": {"agree": 3, "disagree": 0}, "on_each_pair's_order": {"agree": 3, "disagree": 0}, "mean_difference": -0.523, "mean_absolute_difference_as_percent_of_the_mean_size": 7.9, "mean_absolute_difference_in_changes_between_members_as_percent_of_their_mean_size": 3.5}, "HSE06 against r²SCAN+rVV10": {"on_each_member's_sign": {"agree": 3, "disagree": 0}, "on_each_pair's_order": {"agree": 3, "disagree": 0}, "mean_difference": -0.91, "mean_absolute_difference_as_percent_of_the_mean_size": 13.8, "mean_absolute_difference_in_changes_between_members_as_percent_of_their_mean_size": 3.9}}}, {"quantity": "the energy to take off NH₃(g), in eV", "methods_and_checks": ["r²SCAN+rVV10. Each value is one local removal from the lowest structure that a search found, with ligands from within 5 Å. What stays behind was only relaxed, so a value is an upper bound, and can jump by several eV between members with the atom that was within reach and how well its hole heals. All the methods share those structures, so their agreement doesn't make such a jump a trend in etching. None has been checked against a measurement. RPBE, rev-vdW-DF2 and HSE06 are single points on the r²SCAN+rVV10 structures and lattice, and of those only rev-vdW-DF2 has dispersion. The cell keeps the untreated lattice, so a modified layer can be strained. Energies have no zero-point, thermal or spin–orbit terms, and none is a barrier."], "members": [{"member": "3.2 per nm², or 1/2 for each (1×1) cell of the unreconstructed face", "note": "Bonds cut: 3 Al–N and 2 N–H. It had 1 of its 3 ligands, and took 2 from other atoms. With the rest in its lowest known form it would be 5.55 eV in r²SCAN+rVV10.", "r²SCAN+rVV10": 6.0, "RPBE": 4.77, "rev-vdW-DF2": 5.59, "HSE06": 5.66}, {"member": "4.3 per nm², or 2/3 for each (1×1) cell of the unreconstructed face", "note": "Bonds cut: 3 Al–N and 2 N–H. It had 1 of its 3 ligands, and took 2 from other atoms.", "r²SCAN+rVV10": 6.14, "RPBE": 4.83, "rev-vdW-DF2": 5.7, "HSE06": 5.81}, {"member": "6.5 per nm², or 1 for each (1×1) cell of the unreconstructed face", "note": "Bonds cut: 2 N–H and 3 Al–N. It had 1 of its 3 ligands, and took 2 from other atoms.", "r²SCAN+rVV10": 3.87, "RPBE": 2.78, "rev-vdW-DF2": 3.56, "HSE06": 3.64}, {"member": "9.7 per nm², or 3/2 for each (1×1) cell of the unreconstructed face", "note": "Bonds cut: 2 Al–N and 2 N–H. It had 1 of its 3 ligands, and took 2 from other atoms.", "r²SCAN+rVV10": 3.08, "RPBE": 2.35, "rev-vdW-DF2": 2.86, "HSE06": 2.85}], "agreement": {"margin": 0.03, "all methods": {"on_each_member's_sign": {"agree": 4, "disagree": 0}, "on_each_pair's_order": {"agree": 6, "disagree": 0}}, "RPBE against r²SCAN+rVV10": {"on_each_member's_sign": {"agree": 4, "disagree": 0}, "on_each_pair's_order": {"agree": 6, "disagree": 0}, "mean_difference": -1.09, "mean_absolute_difference_as_percent_of_the_mean_size": 22.8, "mean_absolute_difference_in_changes_between_members_as_percent_of_their_mean_size": 16.6}, "rev-vdW-DF2 against r²SCAN+rVV10": {"on_each_member's_sign": {"agree": 4, "disagree": 0}, "on_each_pair's_order": {"agree": 6, "disagree": 0}, "mean_difference": -0.345, "mean_absolute_difference_as_percent_of_the_mean_size": 7.2, "mean_absolute_difference_in_changes_between_members_as_percent_of_their_mean_size": 6.7}, "HSE06 against r²SCAN+rVV10": {"on_each_member's_sign": {"agree": 4, "disagree": 0}, "on_each_pair's_order": {"agree": 6, "disagree": 0}, "mean_difference": -0.282, "mean_absolute_difference_as_percent_of_the_mean_size": 5.9, "mean_absolute_difference_in_changes_between_members_as_percent_of_their_mean_size": 3.8}}}]}